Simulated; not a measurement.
{"formula": "Cs2W2O7", "space_group": "P2_1/c", "property": "orbital make-up of the electronic states", "method": {"name": "r²SCAN, with Löwdin's projections of the states", "program": "our DFT code", "known_error": "In our tests on 61 crystals, our DFT code and VASP agreed within 0.05 eV on a centre and 1 point on a share nine times in ten, but another choice of orbitals often changes a share by 10 to 60% of itself, and typically moves a centre by 0.1 eV, or by 0.3 for an early metal's d and 0.7 for a metal's p."}, "notes": ["Our DFT code projects the states on free atoms' orbitals, made orthogonal by Löwdin's method, and our own script averages over energy, so counts and shares are approximate.", "A shell's centre is the mean energy of the middle 80% of its filled states, over all its element's atoms, and its marks are the means around their 10% and 90% points. Its count includes its share of the bonds, so a formally empty shell has one too.", "What a shell has below the lowest energy that is counted, as in the 2s bands of N, O and F, is left out, so its count can be short.", "Energies are from the valence-band top, and states are counted down to −12 eV, or −17 for Cs 5p. A shell may have gaps between its marks, so its centre is a mean and needn't be a level. Weight in a distant band can pull a mark far out, and the centre too.", "The shares of the highest filled and the lowest empty state are means over any states that are degenerate with them. Those within 0.3 eV can differ, since a flatter band nearby can outweigh that state.", "The rest of the states lies in shells that aren't named, such as most elements' outer s, or in no orbital, as between the atoms. Most metals' empty p shells aren't projected on, so their neighbours' counts and shares take in part of that weight.", "The empty d shell of Cs isn't projected on, so the other atoms' shares take in part of that weight.", "These states are calculated without spin–orbit coupling, which would split Cs 5p and W 5d.", "The remaining notes are on the crystal's structure and ground state.", "In a wide-gap oxide of Ti, V, Nb, Ta, Mo or W, the gap in r²SCAN is typically 0 to 15% below the measured edge of absorption, by our tests."], "values": {"filled_shells": {"Cs 5p": {"electrons_per_atom": 5.9, "centre_eV": -6.38, "lower_mark_eV": -6.9, "upper_mark_eV": -4.9}, "W 5d": {"electrons_per_atom": 3.1, "centre_eV": -3.97, "lower_mark_eV": -5.7, "upper_mark_eV": -2.5}, "O 2p": {"electrons_per_atom": 4.9, "centre_eV": -2.26, "lower_mark_eV": -5.0, "upper_mark_eV": -0.5}}, "shares_within_0.3_eV_of_the_valence_band_top_percent": {"O 2p": 98, "the rest": 2}, "shares_within_0.3_eV_of_the_conduction_band_bottom_percent": {"W 5d": 70, "O 2p": 26, "the rest": 4}, "shares_of_the_highest_filled_state_percent": {"O 2p": 99, "the rest": 1}, "shares_of_the_lowest_empty_state_percent": {"W 5d": 71, "O 2p": 25, "the rest": 4}}, "structure": {"cell": {"a": 4.033, "b": 15.299, "c": 6.077, "beta": 90.42}, "sites": [["Cs", "4e", 0.485, 0.1734, 0.1813], ["W", "4e", 0.0661, 0.5563, 0.7836], ["O", "2a", 0, 0, 0], ["O", "4e", 0.009, 0.5712, 0.0874], ["O", "4e", 0.0049, 0.6663, 0.7037], ["O", "4e", 0.4942, 0.0494, 0.7235]], "relaxed_in": "r²SCAN", "starting_structure": "a guess, made by putting other elements into another crystal's structure, and relaxing or resizing it with learned potentials"}, "ground_state": {"method": "r²SCAN", "program": "our DFT code", "energy_above_hull_meV_per_atom": 12, "magnetic_order": "none"}, "notes_on_the_results": {"notes": ["The highest energy at which Cs 5p holds most of the states is −5.85 eV, with no empty range between that and the next filled states."]}, "run_times": {"this_property": ["Our DFT code, r²SCAN single point with density of states (22 atoms, 72 k-points, 504-point k-mesh for the density of states): 67 s on 16 vCPUs (Intel Xeon)."]}}